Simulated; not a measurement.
{"material": "F-43m CdSe(110) on I4₁/amd ZrSiO₄(100)", "family": "junctions of semiconductors and insulators", "design": {"substrate": "ZrSiO4", "film": "CdSe F-43m", "fit": 1}, "method": "One abrupt interface between two stoichiometric slabs in vacuum, at 0 K, with the film strained to the substrate. Indices are on the axes of each space group's standard setting. Each crystal was relaxed beforehand in r²SCAN+rVV10 in VASP. The learned potential PET-MAD ranked its faces and endings, and with D3 chose the arrangement, and but for magnetic metals and some other magnets set the film's thinning and inner displacements and each slab's far face, which DFT holds as they are. r²SCAN+rVV10 in our DFT code (PAW, 480 eV, dipole correction) relaxed up to 6 Å on each side of the interface, and the same atoms of each slab alone, for up to three pairs of endings. The values are those of the pair with the highest work of separation less the cost of its two cuts, which is the potential's less what the bare slabs gain in DFT. Band edges are those of the unstrained bulk crystals in HSE06, plus any spin–orbit shift from r²SCAN in VASP, lined up by the atoms' potentials in each slab's middle, and followed to the interface along any field there.", "check_against_measurements": {"summary": "The valence offsets were compared with published measurements on 103 pairs, whatever face was measured, and the conduction offsets on 40, many of them derived from measured gaps. They were 0.91 and 0.93 eV off (root mean square). Half of the valence offsets were within 0.38 eV, but 19 missed by over 1 eV, and the worst by 3.9 eV. Sorted afterwards, those with a face that is said to be made neutral by a partly filled plane, or with a warning of a field, did no better than predicting no change, and those with a gap of over 6 eV were about 1.2 eV off. The work and the dipole are unchecked. About a fifth of the library was added after this comparison: most of its magnets, ordered alloys and semimetals, every crystal of over 24 atoms, and those with Pr, Nd or a noble gas.", "properties": {"valence offset": {"bar": "missed, with a mean error in a change of 0.92 eV, against a bar of 0.35 and 1.76 for predicting no change", "least_change_taken_as_resolved": "0.95 eV"}, "conduction offset": {"bar": "missed, with a mean error in a change of 0.70 eV, against a bar of 0.35 and 1.42 for predicting no change", "least_change_taken_as_resolved": "0.95 eV"}}}, "known_limit": "Our DFT code often warns that a k-mesh, which is shifted off Γ, lacks the crystal's symmetry. For 107 bulk crystals with that warning, the HSE06 gaps were within 0.1 eV of VASP's. Its effect on the slabs is untested.", "warnings": ["Nothing tests how far the two crystals would react in time, or whether this interface could be grown. Other faces, endings or oxygen contents can give very different values."], "substrate": {"formula": "ZrSiO4", "space_group": "I4_1/amd", "lattice_lengths_A": [6.605, 6.605, 5.99], "face": "(100)", "cells_in_the_ending": 1, "outer_planes_before_relaxing": "O₂, Zr₂Si₂O₄ at 1.2 Å, O₂ at 2.4 Å", "on_the_relaxed_bare_face": "each element's outermost atom lies at a depth of 0.0 Å for O, 1.1 Å for Si and 1.2 Å for Zr", "hse06_gap_eV": 6.49, "r2scan_rvv10_gap_without_spin_orbit_coupling_eV": 5.27, "spin_orbit_coupling_included": true, "bare_ionisation_energy_eV": 9.01, "bare_electron_affinity_eV": 2.52}, "film": {"formula": "CdSe", "space_group": "F-43m", "lattice_lengths_A": [6.111, 6.111, 6.111], "face": "(110)", "cells_in_the_ending": 1, "outer_planes_before_relaxing": "CdSe, CdSe at 2.2 Å", "on_the_relaxed_bare_face": "each element's outermost atom lies at a depth of 0.0 Å for Se and 0.7 Å for Cd", "note": "The lattice lengths are the unstrained crystal's, and the bare levels the strained film's.", "hse06_gap_eV": 1.39, "r2scan_rvv10_gap_without_spin_orbit_coupling_eV": 1.01, "spin_orbit_coupling_included": true, "bare_ionisation_energy_eV": 6.15, "bare_electron_affinity_eV": 4.76}, "fit": "3 cells of CdSe(110) on 2 of ZrSiO₄(100), with [001] along [001], in 79.1 Å² and 210 atoms; the film is strained by +1.9% and −2.0% in the plane and +0.4% along its normal", "values": {"valence_offset_eV": 2.79, "conduction_offset_eV": -2.31, "work_of_separation_J_per_m2": 0.76, "shortest_distance_across_A": 2.26, "interface_dipole_eV": -0.07, "alignment": "straddling (type I), with the lower conduction edge in CdSe and the higher valence edge in CdSe"}, "standard_errors": {}, "definitions": {"valence_offset_eV": "The film's valence edge less the substrate's.", "conduction_offset_eV": "The film's conduction edge less the substrate's.", "work_of_separation_J_per_m2": "The energy to part the interface into two relaxed slabs, with the film still strained.", "shortest_distance_across_A": "The shortest distance between an atom of the substrate and one of the film.", "interface_dipole_eV": "How far joining raises the film's levels against the substrate's, from where a common vacuum level puts them."}, "search": ["the learned potential PET-MAD, with D3's dispersion, relaxed 32 placings, and has a work of separation of 0.80 J/m² for this one", "ZrSiO₄ ends, before relaxing and in one cell of its face, in O₂, Zr₂Si₂O₄ at 1.2 Å, O₂ at 2.4 Å", "CdSe ends, before relaxing and in one cell of its face, in CdSe, CdSe at 2.2 Å"], "other_endings": [], "bonding": "shortest distance across 2.26 Å (Cd–O, the film's atom first); contacts within 1.17 times their covalent radii and 0.7 Å of both atoms' shortest: Cd–O 3.8 per nm² at 2.26–2.45 Å, Se–Zr 3.8 per nm² at 2.88–3.20 Å", "structure": {"cell_A": [[5.99, 0.0, 0.0], [0.0, 13.211, 0.0], [0.0, 0.0, 56.0]], "symbols": "O O Zr Zr Si Si O O O O O O O O Zr Zr Si Si O O O O O O O O Zr Zr Si Si O O O O O O O O Zr Zr Si Si O O O O O O O O Zr Zr Si Si O O O O O O O O Zr Zr Si Si O O O O O O O O Zr Zr Si Si O O O O O O O O Zr Zr Si Si O O O O O O O O Zr Zr Si Si O O O O O O O O Zr Zr Si Si O O O O O O O O Zr Zr Si Si O O O O O O O O Zr Zr Si Si O O O O O O Cd Se Cd Se Cd Se Cd Se Cd Se Cd Se Cd Se Cd Se Cd Se Cd Se Cd Se Cd Se Cd Se Cd Se Cd Se Cd Se Cd Se Cd Se Cd Se Cd Se Cd Se Cd Se Cd Se Cd Se Cd Se Cd Se Cd Se Cd Se Cd Se Cd Se Cd Se Cd Se Cd Se", "substrate_atoms": 144, "positions_from_the_learned_potential_A": [[4.75, 3.3, 6.82], [5.73, 13.21, 6.82], [1.43, 13.21, 8.04], [3.07, 3.3, 8.04], [5.96, 3.3, 7.88], [4.52, 13.21, 7.88], [1.11, 2.11, 7.86], [3.39, 1.19, 7.86], [1.11, 4.49, 7.86], [3.39, 5.41, 7.86], [5.5, 13.21, 9.23], [4.98, 3.3, 9.23], [1.9, 13.21, 10.08], [2.59, 3.3, 10.08], [4.51, 3.3, 11.29], [5.97, 13.21, 11.29], [2.99, 13.21, 11.29], [1.51, 3.3, 11.29], [4.06, 5.38, 11.3], [0.44, 4.52, 11.3], [4.06, 1.22, 11.3], [0.44, 2.08, 11.3], [2.57, 3.3, 12.51], [1.92, 0.0, 12.51], [4.92, 3.3, 13.38], [5.57, 0.0, 13.38], [1.5, 0.0, 14.6], [2.99, 3.3, 14.6], [0.0, 3.3, 14.6], [4.49, 0.0, 14.6], [1.07, 2.08, 14.6], [3.42, 1.22, 14.6], [1.07, 4.52, 14.6], [3.42, 5.39, 14.6], [5.57, 0.0, 15.81], [4.92, 3.3, 15.81], [1.92, 0.0, 16.68], [2.57, 3.3, 16.68], [4.49, 3.3, 17.9], [0.0, 0.0, 17.9], [2.99, 0.0, 17.9], [1.5, 3.3, 17.9], [4.07, 5.39, 17.9], [0.42, 4.52, 17.9], [4.07, 1.22, 17.9], [0.42, 2.08, 17.9], [2.57, 3.3, 19.12], [1.92, 0.0, 19.12], [4.92, 3.3, 19.98], [5.57, 0.0, 19.98], [1.51, 0.01, 21.18], [2.99, 3.31, 21.2], [5.98, 3.3, 21.21], [4.5, 0.0, 21.21], [1.07, 2.09, 21.2], [3.43, 1.22, 21.21], [1.07, 4.52, 21.21], [3.43, 5.39, 21.22], [5.59, 0.01, 22.42], [4.91, 3.29, 22.43], [1.92, 0.02, 23.27], [2.56, 3.29, 23.29], [4.47, 3.3, 24.51], [0.05, 13.2, 24.48], [2.99, 13.2, 24.5], [1.49, 3.31, 24.54], [4.1, 5.42, 24.58], [0.38, 4.51, 24.54], [4.11, 1.18, 24.59], [0.42, 2.08, 24.53], [2.59, 3.38, 25.72], [1.91, 6.54, 25.72], [4.75, 9.91, 6.82], [5.73, 6.6, 6.82], [1.43, 6.6, 8.04], [3.07, 9.91, 8.04], [5.96, 9.91, 7.88], [4.52, 6.6, 7.88], [1.11, 8.72, 7.86], [3.39, 7.79, 7.86], [1.11, 11.1, 7.86], [3.39, 12.02, 7.86], [5.5, 6.6, 9.23], [4.98, 9.91, 9.23], [1.9, 6.6, 10.08], [2.59, 9.91, 10.08], [4.51, 9.91, 11.29], [5.97, 6.61, 11.29], [2.99, 6.6, 11.29], [1.51, 9.91, 11.29], [4.06, 11.99, 11.3], [0.44, 11.13, 11.3], [4.06, 7.83, 11.3], [0.44, 8.69, 11.3], [2.57, 9.91, 12.51], [1.92, 6.61, 12.51], [4.92, 9.91, 13.38], [5.57, 6.61, 13.38], [1.5, 6.61, 14.6], [2.99, 9.91, 14.6], [0.0, 9.91, 14.6], [4.49, 6.61, 14.6], [1.07, 8.69, 14.6], [3.42, 7.82, 14.6], [1.07, 11.13, 14.6], [3.42, 11.99, 14.6], [5.57, 6.61, 15.81], [4.92, 9.91, 15.81], [1.92, 6.61, 16.68], [2.57, 9.91, 16.68], [4.49, 9.91, 17.9], [0.0, 6.61, 17.9], [2.99, 6.61, 17.9], [1.5, 9.91, 17.9], [4.07, 11.99, 17.9], [0.42, 11.13, 17.9], [4.07, 7.82, 17.9], [0.42, 8.69, 17.9], [2.57, 9.91, 19.12], [1.92, 6.61, 19.12], [4.92, 9.91, 19.98], [5.57, 6.61, 19.98], [1.5, 6.6, 21.19], [2.99, 9.91, 21.17], [0.02, 9.91, 21.17], [4.5, 6.61, 21.21], [1.08, 8.69, 21.18], [3.43, 7.82, 21.2], [1.07, 11.13, 21.19], [3.43, 11.99, 21.21], [5.58, 6.61, 22.43], [4.93, 9.9, 22.39], [1.92, 6.62, 23.28], [2.56, 9.89, 23.24], [4.5, 9.92, 24.39], [0.04, 6.62, 24.52], [2.99, 6.63, 24.51], [1.56, 9.91, 24.53], [4.08, 11.99, 24.36], [0.46, 11.12, 24.48], [4.08, 7.84, 24.41], [0.43, 8.72, 24.58], [2.72, 9.91, 25.65], [1.93, 0.03, 25.72], [3.92, 9.64, 48.47], [5.09, 11.84, 49.18], [0.46, 11.84, 46.94], [1.94, 9.64, 46.78], [3.48, 9.63, 44.62], [4.96, 11.83, 44.7], [0.45, 11.82, 42.5], [1.93, 9.62, 42.5], [3.45, 9.62, 40.33], [4.92, 11.82, 40.33], [0.45, 11.82, 38.17], [1.93, 9.62, 38.16], [3.45, 9.62, 36.0], [4.92, 11.82, 36.0], [0.45, 11.82, 33.83], [1.93, 9.62, 33.83], [3.44, 9.63, 31.66], [4.94, 11.81, 31.66], [0.44, 11.87, 29.43], [1.88, 9.63, 29.53], [3.68, 9.59, 27.66], [4.99, 11.95, 27.28], [3.92, 0.83, 48.47], [5.09, 3.04, 49.18], [0.46, 3.03, 46.94], [1.94, 0.83, 46.78], [3.48, 0.82, 44.62], [4.96, 3.03, 44.7], [0.45, 3.01, 42.5], [1.93, 0.81, 42.5], [3.45, 0.81, 40.33], [4.92, 3.01, 40.33], [0.45, 3.01, 38.17], [1.93, 0.81, 38.16], [3.45, 0.81, 36.0], [4.92, 3.01, 36.0], [0.45, 3.01, 33.83], [1.93, 0.81, 33.83], [3.49, 0.81, 31.68], [4.93, 3.02, 31.67], [0.42, 3.05, 29.46], [1.88, 0.85, 29.6], [3.34, 0.88, 27.45], [4.89, 3.06, 27.37], [3.92, 5.24, 48.47], [5.09, 7.44, 49.18], [0.46, 7.44, 46.94], [1.94, 5.24, 46.78], [3.48, 5.23, 44.62], [4.96, 7.43, 44.7], [0.45, 7.42, 42.5], [1.93, 5.22, 42.5], [3.45, 5.22, 40.33], [4.92, 7.42, 40.33], [0.45, 7.42, 38.17], [1.93, 5.22, 38.16], [3.45, 5.22, 36.0], [4.92, 7.42, 36.0], [0.45, 7.42, 33.83], [1.93, 5.22, 33.83], [3.48, 5.23, 31.66], [4.93, 7.44, 31.66], [0.43, 7.39, 29.43], [1.89, 5.22, 29.56], [3.15, 5.16, 27.27], [4.94, 7.27, 27.3]], "relaxed_positions_A": [[4.75, 3.3, 6.82], [5.73, 13.21, 6.82], [1.43, 13.21, 8.04], [3.07, 3.3, 8.04], [5.96, 3.3, 7.88], [4.52, 13.21, 7.88], [1.11, 2.11, 7.86], [3.39, 1.19, 7.86], [1.11, 4.49, 7.86], [3.39, 5.41, 7.86], [5.5, 13.21, 9.23], [4.98, 3.3, 9.23], [1.9, 13.21, 10.08], [2.59, 3.3, 10.08], [4.51, 3.3, 11.29], [5.97, 13.21, 11.29], [2.99, 13.21, 11.29], [1.51, 3.3, 11.29], [4.06, 5.38, 11.3], [0.44, 4.52, 11.3], [4.06, 1.22, 11.3], [0.44, 2.08, 11.3], [2.57, 3.3, 12.51], [1.92, 0.0, 12.51], [4.92, 3.3, 13.38], [5.57, 0.0, 13.38], [1.5, 0.0, 14.6], [2.99, 3.3, 14.6], [0.0, 3.3, 14.6], [4.49, 0.0, 14.6], [1.07, 2.08, 14.6], [3.42, 1.22, 14.6], [1.07, 4.52, 14.6], [3.42, 5.39, 14.6], [5.57, 0.0, 15.81], [4.92, 3.3, 15.81], [1.92, 0.0, 16.68], [2.57, 3.3, 16.68], [4.49, 3.3, 17.9], [0.0, 0.0, 17.9], [2.99, 0.0, 17.9], [1.5, 3.3, 17.9], [4.07, 5.39, 17.9], [0.42, 4.52, 17.9], [4.07, 1.22, 17.9], [0.42, 2.08, 17.9], [2.57, 3.3, 19.12], [1.92, 0.0, 19.12], [4.92, 3.3, 19.98], [5.57, 0.0, 19.98], [1.51, 0.01, 21.2], [2.99, 3.3, 21.21], [5.98, 3.3, 21.21], [4.5, -0.0, 21.21], [1.07, 2.09, 21.19], [3.43, 1.22, 21.21], [1.07, 4.52, 21.21], [3.43, 5.39, 21.22], [5.59, 0.01, 22.43], [4.91, 3.29, 22.43], [1.93, 0.02, 23.27], [2.55, 3.29, 23.29], [4.46, 3.3, 24.52], [0.06, 13.2, 24.5], [3.0, 13.19, 24.5], [1.5, 3.32, 24.55], [4.1, 5.42, 24.59], [0.38, 4.51, 24.54], [4.11, 1.18, 24.6], [0.42, 2.08, 24.52], [2.6, 3.39, 25.72], [1.9, 6.54, 25.72], [4.75, 9.91, 6.82], [5.73, 6.6, 6.82], [1.43, 6.6, 8.04], [3.07, 9.91, 8.04], [5.96, 9.91, 7.88], [4.52, 6.6, 7.88], [1.11, 8.72, 7.86], [3.39, 7.79, 7.86], [1.11, 11.1, 7.86], [3.39, 12.02, 7.86], [5.5, 6.6, 9.23], [4.98, 9.91, 9.23], [1.9, 6.6, 10.08], [2.59, 9.91, 10.08], [4.51, 9.91, 11.29], [5.97, 6.61, 11.29], [2.99, 6.6, 11.29], [1.51, 9.91, 11.29], [4.06, 11.99, 11.3], [0.44, 11.13, 11.3], [4.06, 7.83, 11.3], [0.44, 8.69, 11.3], [2.57, 9.91, 12.51], [1.92, 6.61, 12.51], [4.92, 9.91, 13.38], [5.57, 6.61, 13.38], [1.5, 6.61, 14.6], [2.99, 9.91, 14.6], [0.0, 9.91, 14.6], [4.49, 6.61, 14.6], [1.07, 8.69, 14.6], [3.42, 7.82, 14.6], [1.07, 11.13, 14.6], [3.42, 11.99, 14.6], [5.57, 6.61, 15.81], [4.92, 9.91, 15.81], [1.92, 6.61, 16.68], [2.57, 9.91, 16.68], [4.49, 9.91, 17.9], [0.0, 6.61, 17.9], [2.99, 6.61, 17.9], [1.5, 9.91, 17.9], [4.07, 11.99, 17.9], [0.42, 11.13, 17.9], [4.07, 7.82, 17.9], [0.42, 8.69, 17.9], [2.57, 9.91, 19.12], [1.92, 6.61, 19.12], [4.92, 9.91, 19.98], [5.57, 6.61, 19.98], [1.5, 6.6, 21.21], [2.99, 9.9, 21.19], [0.02, 9.91, 21.18], [4.51, 6.61, 21.22], [1.08, 8.69, 21.18], [3.43, 7.82, 21.2], [1.07, 11.13, 21.18], [3.43, 11.99, 21.21], [5.59, 6.61, 22.43], [4.92, 9.9, 22.39], [1.93, 6.61, 23.28], [2.55, 9.89, 23.24], [4.5, 9.92, 24.4], [0.04, 6.62, 24.54], [2.99, 6.63, 24.52], [1.56, 9.91, 24.54], [4.08, 11.99, 24.35], [0.46, 11.12, 24.48], [4.08, 7.84, 24.4], [0.43, 8.72, 24.58], [2.73, 9.91, 25.65], [1.92, 0.03, 25.71], [3.9, 9.65, 48.49], [5.07, 11.85, 49.2], [0.44, 11.85, 46.96], [1.92, 9.65, 46.8], [3.46, 9.64, 44.64], [4.94, 11.84, 44.72], [0.43, 11.83, 42.52], [1.91, 9.63, 42.52], [3.42, 9.63, 40.35], [4.9, 11.83, 40.35], [0.43, 11.83, 38.18], [1.91, 9.63, 38.18], [3.42, 9.63, 36.01], [4.9, 11.83, 36.01], [0.43, 11.83, 33.85], [1.91, 9.63, 33.84], [3.43, 9.63, 31.7], [4.93, 11.81, 31.65], [0.42, 11.87, 29.44], [1.86, 9.63, 29.55], [3.64, 9.59, 27.69], [4.99, 11.95, 27.25], [3.9, 0.85, 48.49], [5.07, 3.05, 49.2], [0.44, 3.05, 46.96], [1.92, 0.84, 46.8], [3.46, 0.83, 44.64], [4.94, 3.04, 44.72], [0.43, 3.03, 42.52], [1.91, 0.82, 42.52], [3.42, 0.82, 40.35], [4.9, 3.03, 40.35], [0.43, 3.03, 38.18], [1.91, 0.82, 38.18], [3.42, 0.82, 36.01], [4.9, 3.03, 36.01], [0.43, 3.03, 33.85], [1.91, 0.82, 33.84], [3.47, 0.8, 31.72], [4.9, 3.03, 31.69], [0.42, 3.05, 29.52], [1.87, 0.85, 29.61], [3.35, 0.89, 27.49], [4.94, 3.04, 27.35], [3.9, 5.25, 48.49], [5.07, 7.45, 49.2], [0.44, 7.45, 46.96], [1.92, 5.25, 46.8], [3.46, 5.24, 44.64], [4.94, 7.44, 44.72], [0.43, 7.43, 42.52], [1.91, 5.23, 42.52], [3.42, 5.23, 40.35], [4.9, 7.43, 40.35], [0.43, 7.43, 38.18], [1.91, 5.23, 38.18], [3.42, 5.23, 36.01], [4.9, 7.43, 36.01], [0.43, 7.43, 33.85], [1.91, 5.23, 33.84], [3.47, 5.25, 31.71], [4.92, 7.45, 31.66], [0.41, 7.38, 29.44], [1.89, 5.22, 29.58], [3.2, 5.13, 27.32], [4.94, 7.28, 27.28]], "largest_force_eV_per_A": 0.063}, "run_times": ["structure search with the learned potential PET-MAD and D3 (210 atoms): 589 s on 16 vCPUs (AMD EPYC).", "r²SCAN+rVV10 potentials and edges of a bulk crystal in our DFT code, 2 runs (2 to 12 atoms): 5 to 6 s each on 16 vCPUs (AMD EPYC, Intel Xeon).", "HSE06 band edges of a bulk crystal in our DFT code, 2 runs (2 to 12 atoms): 9 to 11 s each on 16 vCPUs (AMD EPYC, Intel Xeon).", "r²SCAN+rVV10 relaxation of a slab in our DFT code, 3 runs (66 to 210 atoms): 82 to 1,279 s each on 16 vCPUs (AMD EPYC, Intel Xeon).", "r²SCAN+rVV10 single point of a slab in our DFT code, 3 runs (66 to 210 atoms): 64 to 321 s each on 16 vCPUs (AMD EPYC, Intel Xeon)."]}